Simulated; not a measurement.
{"series": "Wet etching by H₂O₂ with NH₃, as an oxidant, with 3 further water molecules: Ge–SiH₃, with OH or SiH₃ on the centre", "what_changes": "the number of SiH₃ groups on the centre", "about": "These values are gathered from the members' own records, and the series may have further members that aren't given here. A pair of members is compared in the methods that have both. The methods disagree on it if two put it in opposite orders, each by more than any stated margin, and it's otherwise too close to tell if one is within that margin. Signs are counted likewise. A percentage is null where the mean size is within the margin. Agreement between methods doesn't show that they're right.", "quantities": [{"quantity": "the free-energy barrier at 25 °C, in kJ/mol, as the largest rise from the separate reactants, their complex or an intermediate", "methods_and_checks": ["Each cluster is a free molecule, whose name gives the bond that breaks after a dash, or as atoms 1 and 2 of its SMILES, and one step's rate isn't a film's etch rate. The functionals' values are def2-TZVPD single points by PySCF 2.15.1, in SMD water unless another continuum is named, on B3LYP-D4's structures, which a learned potential proposed, and with B3LYP-D4's vibrations. Any CCSD(T) is Psi4 1.11's DLPNO, with MP2's correction to the basis limit and ωB97M-V's solvation. The separate reactants are the cluster alone, and the etchant with its waters, each at 1 mol/L but for water, which is pure. Every method's barrier is along the path whose top is the lowest found by ωB97M-V, though it may start from a minimum beside that path, and every method's highest free energy is on that same path, which needn't be the lowest by the other methods. These calculations missed their check against measurements. ωB97M-V's barriers are 13 kJ/mol (17%) off on average for molecules in water, and order 49 of 53 clearly different pairs rightly, but its differences are about as far off as the measured ones are large. Against films' etch rates it's 27 kJ/mol (30%) off for Si, Ge and their compounds, and 44 (54%) too low for metals' oxides. It orders only 24 of 35 clear pairs of films rightly, and wrongly makes nitride faster than silica in dilute HF, and Ge slower than Si in H₂O₂.", "In our oxidations by peroxides, ωB97M-V is on average 14 kJ/mol (about 12% of the barrier) above CCSD(T) at 100 highest saddles whose O–O is over 1.7 Å, by up to 49, but on average level with it at 292 shorter ones. So a barrier with a long O–O is probably too high, and its choice between two mechanisms with unlike O–O lengths is unreliable.", "The products' complex is the lowest oxidised form that was found, which may lie further steps beyond the last saddle.", "The etchant's parts start together, and the cost of bringing them together from a dilute bath is left out."], "members": [{"member": "Ge(OH)₃–SiH₃", "note": "Oxidation in several steps. Its zero leaves out the coming together of NH₃ and H₂O₂ from a dilute bath, whose free energy is +3 kJ/mol by ωB97M-V at 1 mol/L, from three waters round each.", "ωB97M-V": 64.6, "PBE0-D3(BJ)": 42.8, "r²SCAN-D4": 32.5, "LC-ωPBE-D3(BJ)": 74.6, "ωB97M-V in C-PCM": 66.2}, {"member": "Ge(SiH₃)(OH)₂–SiH₃", "note": "Oxidation in several steps. Its zero leaves out the coming together of NH₃ and H₂O₂ from a dilute bath, whose free energy is +3 kJ/mol by ωB97M-V at 1 mol/L, from three waters round each.", "ωB97M-V": 47.9, "PBE0-D3(BJ)": 52.5, "r²SCAN-D4": 35.3, "LC-ωPBE-D3(BJ)": 79.0, "ωB97M-V in C-PCM": 45.4}, {"member": "Ge(SiH₃)₂(OH)–SiH₃", "note": "Oxidation in several steps. Its zero leaves out the coming together of NH₃ and H₂O₂ from a dilute bath, whose free energy is +3 kJ/mol by ωB97M-V at 1 mol/L, from three waters round each. Its record lists a doubt.", "ωB97M-V": 55.8, "PBE0-D3(BJ)": 49.6, "r²SCAN-D4": 37.7, "LC-ωPBE-D3(BJ)": 80.2, "ωB97M-V in C-PCM": 56.0}, {"member": "Ge(SiH₃)₃–SiH₃", "note": "Oxidation in several steps. Its zero leaves out the coming together of NH₃ and H₂O₂ from a dilute bath, whose free energy is +3 kJ/mol by ωB97M-V at 1 mol/L, from three waters round each.", "ωB97M-V": 63.9, "PBE0-D3(BJ)": 67.1, "r²SCAN-D4": 57.4, "ωB97M-V in C-PCM": 70.2}]}, {"quantity": "the path's highest free energy above the separate reactants at 25 °C, in kJ/mol", "methods_and_checks": ["Each cluster is a free molecule, whose name gives the bond that breaks after a dash, or as atoms 1 and 2 of its SMILES, and one step's rate isn't a film's etch rate. The functionals' values are def2-TZVPD single points by PySCF 2.15.1, in SMD water unless another continuum is named, on B3LYP-D4's structures, which a learned potential proposed, and with B3LYP-D4's vibrations. Any CCSD(T) is Psi4 1.11's DLPNO, with MP2's correction to the basis limit and ωB97M-V's solvation. The separate reactants are the cluster alone, and the etchant with its waters, each at 1 mol/L but for water, which is pure. Every method's barrier is along the path whose top is the lowest found by ωB97M-V, though it may start from a minimum beside that path, and every method's highest free energy is on that same path, which needn't be the lowest by the other methods. These calculations missed their check against measurements. ωB97M-V's barriers are 13 kJ/mol (17%) off on average for molecules in water, and order 49 of 53 clearly different pairs rightly, but its differences are about as far off as the measured ones are large. Against films' etch rates it's 27 kJ/mol (30%) off for Si, Ge and their compounds, and 44 (54%) too low for metals' oxides. It orders only 24 of 35 clear pairs of films rightly, and wrongly makes nitride faster than silica in dilute HF, and Ge slower than Si in H₂O₂.", "In our oxidations by peroxides, ωB97M-V is on average 14 kJ/mol (about 12% of the barrier) above CCSD(T) at 100 highest saddles whose O–O is over 1.7 Å, by up to 49, but on average level with it at 292 shorter ones. So a barrier with a long O–O is probably too high, and its choice between two mechanisms with unlike O–O lengths is unreliable.", "The products' complex is the lowest oxidised form that was found, which may lie further steps beyond the last saddle.", "The etchant's parts start together, and the cost of bringing them together from a dilute bath is left out."], "members": [{"member": "Ge(OH)₃–SiH₃", "ωB97M-V": 41.4, "PBE0-D3(BJ)": 41.9, "r²SCAN-D4": 32.5, "LC-ωPBE-D3(BJ)": 74.6, "ωB97M-V in C-PCM": 38.7}, {"member": "Ge(SiH₃)(OH)₂–SiH₃", "ωB97M-V": 47.9, "PBE0-D3(BJ)": 52.5, "r²SCAN-D4": 35.3, "LC-ωPBE-D3(BJ)": 79.0, "ωB97M-V in C-PCM": 45.4}, {"member": "Ge(SiH₃)₂(OH)–SiH₃", "ωB97M-V": 55.8, "PBE0-D3(BJ)": 49.6, "r²SCAN-D4": 37.7, "LC-ωPBE-D3(BJ)": 80.2, "ωB97M-V in C-PCM": 56.0}, {"member": "Ge(SiH₃)₃–SiH₃", "ωB97M-V": 63.9, "PBE0-D3(BJ)": 67.1, "r²SCAN-D4": 57.4, "ωB97M-V in C-PCM": 70.2}]}]}